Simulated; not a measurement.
{"property": "migration barrier, by several methods", "host": "NaI", "host_structure": "rock-salt", "defect": "vacancy of I", "charge": 1, "unpaired_electrons": 0, "definition": "One hop of an atom of I into the fully charged vacancy, over the shortest distance between two sites of that element (in r²SCAN's perfect crystal, 4.57 Å), counted from the lower of its two ends. It had one elastic band, and no other path or form was sought, so it needn't be the barrier to long-range diffusion. That charge needn't be the stable one.", "in_every_method": "The structures are r²SCAN's, in fixed supercells on the host's r²SCAN lattice, and the other methods' values are at those. A method shares the doubts of those that it builds on. There is no zero-point, thermal or spin–orbit term, and the two functionals have no added dispersion term. The supercells have no spin polarisation. A charged cell has a uniform background, and no correction, which would nearly cancel in a barrier.", "check_against_measurements": "The measured barriers were in cubic halides, LiH, MgO and SrTiO₃, and all but one were under 1 eV, so they say little of other oxides, nitrides or higher charges, whose errors may be several times as large.", "methods": [{"method": "r²SCAN", "program": "dft", "how": "Plane-wave PAW DFT at 520 eV, in 216 sites. The structures were relaxed with Γ alone, and the value is from single points with one mean-value k-point.", "known_error": "It missed 18 measured barriers of vacancies in simple salts and oxides by 0.10 eV on average (at worst 0.34 too low).", "barrier_eV": 0.76, "energies_of_the_band's_images_as_relaxed_eV": [0.0, 0.13, 0.53, 0.76, 0.53, 0.13, 0.0]}, {"method": "HSE06", "program": "dft", "how": "r²SCAN's value, plus the change from r²SCAN to HSE06 in self-consistent single points, in 64 sites at 520 eV with one mean-value k-point.", "known_error": "It missed 18 measured barriers of vacancies in simple salts and oxides by 0.12 eV on average (at worst 0.38 too low).", "barrier_eV": 0.69}, {"method": "RPA+ on r²SCAN's orbitals", "program": "dft", "how": "r²SCAN's value, plus the change from r²SCAN to exact exchange with random-phase correlation and a local short-range correction, evaluated once on r²SCAN's orbitals. That is for the whole cell of 64 sites at 500 eV, without the cores' correlation, at the one k-point (½, ½, 0).", "known_error": "It missed 18 measured barriers of vacancies in simple salts and oxides by 0.09 eV on average (at worst 0.33 too low). Another k-point moved its change by up to 0.24 eV in a test with a small gap, and by 0.03 or less in four others.", "barrier_eV": 0.77, "each_run_with_its_scf": ["14.5 minutes on 32 vCPUs, with 16 GiB", "11.9 minutes on 32 vCPUs, with 16 GiB"]}, {"method": "RPA+ on HSE06's orbitals", "program": "dft", "how": "HSE06's value, plus the change from HSE06 to exact exchange with random-phase correlation and a local short-range correction, evaluated once on HSE06's orbitals. That is for the whole cell of 64 sites at 500 eV, without the cores' correlation, at the one k-point (½, ½, 0).", "known_error": "It missed 18 measured barriers of vacancies in simple salts and oxides by 0.09 eV on average (at worst 0.34 too low). Other k-points moved its change by up to 0.05 eV in five hops in Si and Ge.", "barrier_eV": 0.77, "each_run_with_its_scf": ["16.8 minutes on 32 vCPUs, with 25 GiB", "17.1 minutes on 32 vCPUs, with 25 GiB"]}, {"method": "CCSD(T) embedded in RPA+", "program": "dft", "how": "The value in RPA+ on HSE06's orbitals, plus the change when coupled cluster with singles, doubles and perturbative triples replaces it for 64 electrons on and around 1 I and 7 Na, in the same cell and at the same k-point. It keeps about 8 to 11 virtual natural orbitals for each occupied one, with an MP2 correction for more. The rest of the crystal stays in RPA+.", "known_error": "It missed 18 measured barriers of vacancies in simple salts and oxides by 0.09 eV on average (at worst 0.34 too low). A larger region or more virtual orbitals moved it by up to 0.03 eV in five simple closed-shell hops.", "barrier_eV": 0.78, "each_run_with_its_scf_and_rpa": ["35.6 minutes on 60 vCPUs, with 55 GiB", "98.0 minutes on 60 vCPUs, with 56 GiB"]}], "warnings_in_those_runs": {"datasets_by_core": "the datasets of I don't use the default core.", "correlation_precision": "With these settings, the correlated method runs partly below double precision."}, "structures": {"about": "r²SCAN's places in the smaller cell, in Å, of the atoms near the change, at the minimum and then at the saddle, where like atoms are paired by nearness. A star marks CCSD(T)'s region.", "unit_cell_ang": [[6.461, 0.0, 0.0], [0.0, 6.461, 0.0], [0.0, 0.0, 6.461]], "supercell_ang": [[12.921, 0.0, 0.0], [0.0, 12.921, 0.0], [0.0, 0.0, 12.921]], "atoms": ["I* 0.00 0.00 0.00 → -1.56 0.02 1.55", "Na* -3.17 0.00 -0.27 → -3.58 -0.01 -0.47", "Na* 0.27 0.00 3.17 → 0.47 -0.01 3.58", "Na* 0.07 3.24 -0.07 → -0.09 3.28 0.09", "Na* 0.07 -3.24 -0.07 → -0.08 -3.30 0.08", "Na* 3.29 0.00 -0.08 → 3.36 0.00 -0.04", "Na* 0.08 0.00 -3.29 → 0.04 0.00 -3.36", "Na* -3.17 3.44 3.17 → -3.02 3.28 3.02"]}, "run_times": ["r²SCAN relaxation of the crystal, in the DFT code (8 atoms): 19 s on 16 vCPUs (AMD EPYC).", "r²SCAN relaxation, in the DFT code, 4 runs (63 to 215 atoms): 22 to 137 s each on 16 vCPUs (AMD EPYC).", "r²SCAN elastic band, in the DFT code, 2 runs (63 to 215 atoms): 67 to 329 s each on 32 vCPUs (AMD EPYC).", "r²SCAN single point, in the DFT code, 4 runs (63 to 215 atoms): 13 to 135 s each on 16 vCPUs (AMD EPYC).", "HSE06 single point, in the DFT code, 2 runs (63 atoms): 102 to 110 s each on 16 vCPUs (AMD EPYC).", "RPA+ single point on r²SCAN's orbitals, in the DFT code, 2 runs (63 atoms): 717 to 874 s each on 32 vCPUs (AMD EPYC).", "RPA+ single point on HSE06's orbitals, in the DFT code, 2 runs (63 atoms): 1,006 to 1,029 s each on 32 vCPUs (AMD EPYC).", "CCSD(T) within RPA+ single point on HSE06's orbitals, in the DFT code, 2 runs (63 atoms): 2,140 to 5,882 s each on 60 vCPUs (AMD EPYC, Intel Xeon)."]}